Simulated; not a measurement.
{"material": "Fm-3m Ca(100) on I4/mmm PbF₄(001)", "family": "metals on semiconductors and insulators", "design": {"substrate": "PbF4", "film": "Ca", "fit": 1}, "method": "Our DFT code. r²SCAN+rVV10 with PAW at 480 eV and a dipole correction, on two stoichiometric slabs that meet at one interface, in vacuum. A metal's slab is about 12 Å thick, and another's about 18 to 22 Å, or less in the densest crystals. The learned potential PET-MAD, with D3, thins the strained film, relaxes each slab's far face, and searches the placings of a few stored endings. It moves a magnetic metal, and some other magnets, only as a whole, and those thin as a usual metal does. For up to three pairs of endings, DFT then relaxes up to 6 Å on each side of the interface, with the rest of the film rigid, and the same atoms of each slab alone. The values are those of the pair with the highest work of separation less the cost of its two cuts, which is the potential's less what the bare slabs gain in DFT. Band edges are the unstrained bulk crystals' in HSE06, plus spin–orbit shifts from r²SCAN in VASP where an element is as heavy as Cu (in a magnet, only with Se, Br, Te or I). They are lined up by the atoms' potentials in each slab's middle, and followed to the interface along any field there. Where a metal's carriers enter r²SCAN's own bands, they are read just behind the relaxed atoms. The crystals were relaxed once beforehand in VASP's r²SCAN+rVV10, and PET-MAD ranked their faces.", "check_against_measurements": {"summary": "The barriers were compared with published measurements on 249 pairs, whatever face was measured and with a pair's two barriers related by its measured gap, and were 0.45 eV off for electrons and 0.53 for holes (root mean square), with the largest misses on wide gaps. Their differences between two substrates under one metal beat predicting none, though for electrons only narrowly without the gaps of over 5 eV, but those between two metals on one substrate didn't: they were 0.44 eV off against 0.38, though 70% of those measured at 0.2 eV or more had the right sign. The works were compared with those of 62 pairs, mostly from liquid drops on ceramics or glass and then raised by 28% (the median by which the solid metals' calculated surface energies exceed their liquids' measured surface tensions), and were 0.76 J/m² too high on average, most of all on nitrides, SiC and diamond, and their differences were worse than predicting none (1.04 against 0.54 J/m²). The dipole is unchecked. Where two metals' barriers were calculated to differ by 0.65 eV or more, the measured difference was typically a third of that, so a ranking of metals is the calculation's, and may not hold in real contacts. The 25 electron barriers that were calculated at 0.6 eV or less, with 1.5 eV or more for holes, were 0.5 eV too low on average. About a fifth of the library was added after this comparison: most of its magnets, ordered alloys and semimetals, every crystal of over 24 atoms, and those with Pr, Nd or a noble gas. Eleven electron barriers with those metals, seven of them Cr's, were then 0.77 eV off, or 0.43 without Cr on BN, which was 2.2 eV too low. Three more were stopped unfinished.", "properties": {"electron barrier": {"bar": "missed, with an error in a change of substrate of 0.63 eV, against a bar of 0.40 and 1.31 for predicting no change", "least_change_taken_as_resolved": "0.65 eV"}, "hole barrier": {"bar": "missed, with an error in a change of substrate of 0.80 eV, against a bar of 0.40 and 1.71 for predicting no change", "least_change_taken_as_resolved": "0.8 eV"}}, "failed": {"a barrier's change between two metals on one substrate": "an error of 0.44 eV, against a bar of 0.40 and 0.38 for predicting no change", "work of separation": "an error in a change of 1.04 J/m², against a bar of 0.45 and 0.54 for predicting no change"}}, "known_limit": "Against measurements of liquid metals on crystals with a gap, this method's works of separation did worse than predicting no change. They are those of ideal, clean faces, and can be many times the measured ones, above all on diamond, SiC and nitrides. Our DFT code often warns that a k-mesh, which is shifted off Γ, lacks the crystal's symmetry. For 107 bulk crystals with that warning, the HSE06 gaps were within 0.1 eV of VASP's. Its effect on the slabs is untested.", "no_result": "In the learned potential PET-MAD the two crystals' atoms mix at once, so the search found no abrupt interface.", "run_times": ["HSE06 band edges of a bulk crystal in our DFT code (5 atoms): 6 s on 16 vCPUs (AMD EPYC).", "r²SCAN+rVV10 potentials and edges of a bulk crystal in our DFT code (5 atoms): 5 s on 16 vCPUs (AMD EPYC)."]}